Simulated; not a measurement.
{"series": "The size of an interstitial F in crystals with a gap, at the charge 0", "what_changes": "the host", "about": "These values are gathered from the members' own records, and the series may have further members that aren't given here. A pair of members is compared in the methods that have both. The methods disagree on it if two put it in opposite orders, each by more than any stated margin, and it's otherwise too close to tell if one is within that margin. Signs are counted likewise. A percentage is null where the mean size is within the margin. Agreement between methods doesn't show that they're right.", "quantities": [{"quantity": "the relaxation volume, in Å³", "methods_and_checks": ["Plane-wave PAW DFT, from supercells' stresses, with each method on its own lattice. Against measurements, and as a share of their mean size, HSE06 missed the volumes of 12 dopants in Si, Ge, GaAs and diamond by 20% on average, the pressure shifts of 16 levels in Si, Ge, GaAs and InP by 19%, and the traceless dipoles of 6 defects in Si and diamond by 26%, with every clear sign right. Most of those levels' shifts are largely the band's own. No other host was checked, and so no oxide or nitride."], "members": [{"member": "bixbyite In2O3", "HSE06": 8.3, "DD-r²SCAN": 7.9, "r²SCAN": 7.8, "HSEsol": 7.7}, {"member": "crystalline InGaZnO4 with Ga and Zn ordered", "HSE06": 10.6, "DD-r²SCAN": 9.9, "r²SCAN": 9.8}, {"member": "fluorite-type CaF2", "HSE06": 7.5, "DD-r²SCAN": 6.0, "r²SCAN": 6.3}, {"member": "α-quartz", "note": "This volume may depend on the supercell."}]}]}